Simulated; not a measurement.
{"series": "Thermal ALD from Ni(acac)2 and SiHCl3 and then H2", "what_changes": "the film or its face", "about": "These values are gathered from the members' own records, and the series may have further members that aren't given here. A pair of members is compared in the methods that have both. The methods disagree on it if two put it in opposite orders, each by more than any stated margin, and it's otherwise too close to tell if one is within that margin. Signs are counted likewise. A percentage is null where the mean size is within the margin. Agreement between methods doesn't show that they're right.", "quantities": [{"quantity": "the lowest temperature at which one dose of the precursor by itself leaves a C atom a nm² in broken ligands, in K", "methods_and_checks": ["Our own mean-field simulations of thermal ALD on one face of the film, every 25 °C from 50 to 650 °C, with rate constants from plane-wave DFT: rev-vdW-DF2's structures and vibrations, and each functional's single points. Doses are 10 Pa of the precursor for 2 s and 100 Pa of each co-reactant for 10 s. optB88-vdW is close kin to rev-vdW-DF2, and RPBE has no dispersion, which can give a molecule a false barrier to landing. The model has only the film's own surface and buries free carbon only where a quantity says so, so it can miss the decomposition that ends a real window. It assumes that by-products never return, so that an uphill cycle can run, that a dose of Si or B limits itself, and that just one layer of a compound film can react in a cycle, and mixes freely. It also assumes that H and a co-reactant's own species don't crowd the precursor's, though in DFT's layers they do. Many windows rest on that, so a note gives rev-vdW-DF2's value with shared crowding where it differs. Each cycle has its own list of steps, whose choice can change a carbon-bearing precursor's growth hundreds of times, and decide whether there is any. A full layer can jam, since a step's products need their whole size in it, which can give a false lack of growth. Growth can be very sensitive to those sizes: making one residue 7% smaller cut one cycle's a hundredfold, and giving fragments that differ only in H their own sizes, in place of one, moved some onsets by over 200 K, in several functionals alike. Growth counts as the film's where it's near its composition, the precursor doesn't go on depositing with its residues, and no one foreign solid stays favoured, with over one atom a nm² of its foreign elements on the face, through all the doses (in unlimited growth, the precursor's) of the last cycle, or of most of the last ones where they swing. One usually is after some dose, so a real film may be impure. Growth doesn't count as self-limited where a longer dose of the precursor, or of a co-reactant with Al or Zn, was found to raise the deposit steeply, to several layers. All four functionals put every checked deposition from a halide, a carbonyl or RuO4 too far uphill, by about half of its enthalpy's mean size, so a lack of growth, or etching, may be false even where they agree. This model missed our pass mark against published processes (70% of each outcome right, and temperatures within 50 K, better than guessing their median and 75% in order). So did an earlier version, whose cases guided its changes. It ran at its own doses, on flat faces, and is fitted to no case, but wasn't built blind to any. Growth counted, self-limited or not, at any temperature that the paper tried, unless one foreign solid stayed favoured. The figures are rev-vdW-DF2's. Its new cases are too few for a pass. Of 6 processes that grew the metal, it grew it in 3, but all of those are just old cases with one more dose. In 6 that grew an oxide or a nitride, it grew no metal, but nothing else either. For 7 precursors, its temperatures of decomposition were a mean 219 K from the published ones (42% of the absolute temperature; +162 K with its sign), or 120 K (23%; +40 K) if their carbon can become graphite, against 85 K for guessing their median. Many of the published ones are only upper bounds, and one is disputed. On the old cases, which are no test of the changes, it grew the metal in 19 of the 24 that did (RPBE in 4, and rev-vdW-DF2 in 2 if every adsorbate crowds every other), and wrongly in 3 of the 11 that didn't. It was off by 78 K (16%; +58 K) in 18 lowest reported temperatures of growth, against 47 K for guessing, and by 267 K (50%; +255 K) in 8 of decomposition, or 126 K (24%; +37 K) with graphite, against 86 K. Temperatures outside 50 to 650 °C count as those ends, and without graphite 9 of the 15 precursors didn't decompose below 650 °C. Most of the processes that grew the metal burn the ligands of Ru, Rh or Ir, and none confirms the model's growth from a chloride, or of a silicide or an aluminide. The model also missed our pass mark on published processes for Co, Cu, Ni, Pt, W and four nitrides, with no silicide or aluminide among them. They were listed beforehand, but the model was then changed after runs on closely related cycles, and a few weren't calculated. In rev-vdW-DF2 it grew the metal in 13 of 15 that did (7 if every adsorbate crowds every other, and 4 in RPBE), though two of those were only a Cu precursor's own decomposition. The count stayed at 13 until more of nitrogen's steps were added, which made it 14, but that came after these results had been seen, so the gain is no test. It grew the metal in just 2 of 12 more that had been set aside as poorer tests. It grew a conducting nitride in 2 of 10 that did, and only from 450 °C. Of 28 that gave an oxide, another nitride or nothing, it wrongly grew the conductor in 11 (4 with that crowding), and nothing in 14. With O₂ or O₃ as the only co-reactant, all 12 processes of Co, Cu, Ni and W really gave oxides, but it gave the metal in 7. It was off by a mean 122 K (23% of the absolute temperature; +89 K with its sign) in 11 lowest reported temperatures of growth, most of all on the nitrides, against 79 K for guessing their median. In 11 temperatures of decomposition, many only bounds and none on Cu or Ni, it was off by 264 K (51%; +264 K), or 135 K (26%; +84 K) with graphite, against 66 K. Those figures count as 650 °C the 2 that didn't grow below that, and the 7 that didn't decompose (1 with graphite)."], "members": [{"member": "NiSi(010)", "note": "Perhaps lower in rev-vdW-DF2, r²SCAN+rVV10, optB88-vdW and RPBE. With shared crowding, 398 K. As the precursor lands, a ligand already lets go of much of its hold on the metal, so its binding includes that, and its first barriers aren't those of the whole molecule. Whether a search finds such a form is partly chance, and can make similar precursors' binding differ by over 2 eV. The precursor's carbon has no sink in the model's main runs, so any that stays shuts the face, and limits the growth by assumption. A lack of deposition by the precursor alone, or a window's upper end, is therefore no sign that it's stable. In the other limit, if its carbon can also become graphite with no barrier, which may be too easy, the precursor alone still stops up to 650 °C in rev-vdW-DF2. Other residues, or fragments that don't reach bare C, can still shut the face, so that is no sign of stability either. Near or below the simulated amounts of Ni* and O*, DFT's layers rebuild the face or react, so their saturation is unsure, and a real face may go on reacting.", "rev-vdW-DF2": 323.0, "r²SCAN+rVV10": 323.0, "optB88-vdW": 323.0, "RPBE": 323.0}, {"member": "NiSi(111)", "note": "None up to 923 K in RPBE. Perhaps lower in rev-vdW-DF2, r²SCAN+rVV10 and optB88-vdW. Any metal from the precursor by itself grows at this compound face's rates, though it would soon cover the face, so such growth may be false. The precursor's carbon has no sink in the model's main runs, so any that stays shuts the face, and limits the growth by assumption. A lack of deposition by the precursor alone, or a window's upper end, is therefore no sign that it's stable. In the other limit, if its carbon can also become graphite with no barrier, which may be too easy, the precursor alone still stops up to 650 °C in rev-vdW-DF2. Other residues, or fragments that don't reach bare C, can still shut the face, so that is no sign of stability either. Near or below the simulated amounts of O*, DFT's layers rebuild the face or react, so their saturation is unsure, and a real face may go on reacting.", "rev-vdW-DF2": 323.0, "r²SCAN+rVV10": 323.0, "optB88-vdW": 323.0}, {"member": "NiSi₂(111)", "note": "None up to 923 K in RPBE. Perhaps lower in rev-vdW-DF2, r²SCAN+rVV10 and optB88-vdW. The precursor's carbon has no sink in the model's main runs, so any that stays shuts the face, and limits the growth by assumption. A lack of deposition by the precursor alone, or a window's upper end, is therefore no sign that it's stable. In the other limit, if its carbon can also become graphite with no barrier, which may be too easy, the precursor alone still stops up to 650 °C in rev-vdW-DF2. Other residues, or fragments that don't reach bare C, can still shut the face, so that is no sign of stability either. Near or below the simulated amounts of O*, DFT's layers rebuild the face or react, so their saturation is unsure, and a real face may go on reacting.", "rev-vdW-DF2": 323.0, "r²SCAN+rVV10": 323.0, "optB88-vdW": 323.0}], "agreement": {"margin": 25.0, "all methods but RPBE": {"on_each_member's_sign": {"agree": 3, "disagree": 0}, "on_each_pair's_order": {"agree": 0, "disagree": 0, "too_close_to_tell": 3}}, "all methods": {"on_each_member's_sign": {"agree": 3, "disagree": 0}, "on_each_pair's_order": {"agree": 0, "disagree": 0, "too_close_to_tell": 3}}, "r²SCAN+rVV10 against rev-vdW-DF2": {"on_each_member's_sign": {"agree": 3, "disagree": 0}, "on_each_pair's_order": {"agree": 0, "disagree": 0, "too_close_to_tell": 3}, "mean_difference": 0.0, "mean_absolute_difference_as_percent_of_the_mean_size": 0.0, "mean_absolute_difference_in_changes_between_members_as_percent_of_their_mean_size": null}, "optB88-vdW against rev-vdW-DF2": {"on_each_member's_sign": {"agree": 3, "disagree": 0}, "on_each_pair's_order": {"agree": 0, "disagree": 0, "too_close_to_tell": 3}, "mean_difference": 0.0, "mean_absolute_difference_as_percent_of_the_mean_size": 0.0, "mean_absolute_difference_in_changes_between_members_as_percent_of_their_mean_size": null}}}, {"quantity": "the width of the film's window of self-limited growth up to 400 °C, in K (25 for each temperature in it)", "methods_and_checks": ["Our own mean-field simulations of thermal ALD on one face of the film, every 25 °C from 50 to 650 °C, with rate constants from plane-wave DFT: rev-vdW-DF2's structures and vibrations, and each functional's single points. Doses are 10 Pa of the precursor for 2 s and 100 Pa of each co-reactant for 10 s. optB88-vdW is close kin to rev-vdW-DF2, and RPBE has no dispersion, which can give a molecule a false barrier to landing. The model has only the film's own surface and buries free carbon only where a quantity says so, so it can miss the decomposition that ends a real window. It assumes that by-products never return, so that an uphill cycle can run, that a dose of Si or B limits itself, and that just one layer of a compound film can react in a cycle, and mixes freely. It also assumes that H and a co-reactant's own species don't crowd the precursor's, though in DFT's layers they do. Many windows rest on that, so a note gives rev-vdW-DF2's value with shared crowding where it differs. Each cycle has its own list of steps, whose choice can change a carbon-bearing precursor's growth hundreds of times, and decide whether there is any. A full layer can jam, since a step's products need their whole size in it, which can give a false lack of growth. Growth can be very sensitive to those sizes: making one residue 7% smaller cut one cycle's a hundredfold, and giving fragments that differ only in H their own sizes, in place of one, moved some onsets by over 200 K, in several functionals alike. Growth counts as the film's where it's near its composition, the precursor doesn't go on depositing with its residues, and no one foreign solid stays favoured, with over one atom a nm² of its foreign elements on the face, through all the doses (in unlimited growth, the precursor's) of the last cycle, or of most of the last ones where they swing. One usually is after some dose, so a real film may be impure. Growth doesn't count as self-limited where a longer dose of the precursor, or of a co-reactant with Al or Zn, was found to raise the deposit steeply, to several layers. All four functionals put every checked deposition from a halide, a carbonyl or RuO4 too far uphill, by about half of its enthalpy's mean size, so a lack of growth, or etching, may be false even where they agree. This model missed our pass mark against published processes (70% of each outcome right, and temperatures within 50 K, better than guessing their median and 75% in order). So did an earlier version, whose cases guided its changes. It ran at its own doses, on flat faces, and is fitted to no case, but wasn't built blind to any. Growth counted, self-limited or not, at any temperature that the paper tried, unless one foreign solid stayed favoured. The figures are rev-vdW-DF2's. Its new cases are too few for a pass. Of 6 processes that grew the metal, it grew it in 3, but all of those are just old cases with one more dose. In 6 that grew an oxide or a nitride, it grew no metal, but nothing else either. For 7 precursors, its temperatures of decomposition were a mean 219 K from the published ones (42% of the absolute temperature; +162 K with its sign), or 120 K (23%; +40 K) if their carbon can become graphite, against 85 K for guessing their median. Many of the published ones are only upper bounds, and one is disputed. On the old cases, which are no test of the changes, it grew the metal in 19 of the 24 that did (RPBE in 4, and rev-vdW-DF2 in 2 if every adsorbate crowds every other), and wrongly in 3 of the 11 that didn't. It was off by 78 K (16%; +58 K) in 18 lowest reported temperatures of growth, against 47 K for guessing, and by 267 K (50%; +255 K) in 8 of decomposition, or 126 K (24%; +37 K) with graphite, against 86 K. Temperatures outside 50 to 650 °C count as those ends, and without graphite 9 of the 15 precursors didn't decompose below 650 °C. Most of the processes that grew the metal burn the ligands of Ru, Rh or Ir, and none confirms the model's growth from a chloride, or of a silicide or an aluminide. The model also missed our pass mark on published processes for Co, Cu, Ni, Pt, W and four nitrides, with no silicide or aluminide among them. They were listed beforehand, but the model was then changed after runs on closely related cycles, and a few weren't calculated. In rev-vdW-DF2 it grew the metal in 13 of 15 that did (7 if every adsorbate crowds every other, and 4 in RPBE), though two of those were only a Cu precursor's own decomposition. The count stayed at 13 until more of nitrogen's steps were added, which made it 14, but that came after these results had been seen, so the gain is no test. It grew the metal in just 2 of 12 more that had been set aside as poorer tests. It grew a conducting nitride in 2 of 10 that did, and only from 450 °C. Of 28 that gave an oxide, another nitride or nothing, it wrongly grew the conductor in 11 (4 with that crowding), and nothing in 14. With O₂ or O₃ as the only co-reactant, all 12 processes of Co, Cu, Ni and W really gave oxides, but it gave the metal in 7. It was off by a mean 122 K (23% of the absolute temperature; +89 K with its sign) in 11 lowest reported temperatures of growth, most of all on the nitrides, against 79 K for guessing their median. In 11 temperatures of decomposition, many only bounds and none on Cu or Ni, it was off by 264 K (51%; +264 K), or 135 K (26%; +84 K) with graphite, against 66 K. Those figures count as 650 °C the 2 that didn't grow below that, and the 7 that didn't decompose (1 with graphite)."], "members": [{"member": "NiSi(010)", "note": "As the precursor lands, a ligand already lets go of much of its hold on the metal, so its binding includes that, and its first barriers aren't those of the whole molecule. Whether a search finds such a form is partly chance, and can make similar precursors' binding differ by over 2 eV. The precursor's carbon has no sink in the model's main runs, so any that stays shuts the face, and limits the growth by assumption. A lack of deposition by the precursor alone, or a window's upper end, is therefore no sign that it's stable. In the other limit, if its carbon can also become graphite with no barrier, which may be too easy, the precursor alone still stops up to 650 °C in rev-vdW-DF2. Other residues, or fragments that don't reach bare C, can still shut the face, so that is no sign of stability either. Near or below the simulated amounts of Ni* and O*, DFT's layers rebuild the face or react, so their saturation is unsure, and a real face may go on reacting.", "rev-vdW-DF2": 0.0, "r²SCAN+rVV10": 0.0, "optB88-vdW": 0.0, "RPBE": 0.0}, {"member": "NiSi(111)", "note": "Any metal from the precursor by itself grows at this compound face's rates, though it would soon cover the face, so such growth may be false. The precursor's carbon has no sink in the model's main runs, so any that stays shuts the face, and limits the growth by assumption. A lack of deposition by the precursor alone, or a window's upper end, is therefore no sign that it's stable. In the other limit, if its carbon can also become graphite with no barrier, which may be too easy, the precursor alone still stops up to 650 °C in rev-vdW-DF2. Other residues, or fragments that don't reach bare C, can still shut the face, so that is no sign of stability either. At 350 and 400 °C in r²SCAN+rVV10 the cycles don't settle, but swing, and their mean is given. Such swings need the model's uniform layer, and may not be real. Near or below the simulated amounts of O*, DFT's layers rebuild the face or react, so their saturation is unsure, and a real face may go on reacting.", "rev-vdW-DF2": 0.0, "r²SCAN+rVV10": 0.0, "optB88-vdW": 0.0, "RPBE": 0.0}, {"member": "NiSi₂(111)", "note": "The precursor's carbon has no sink in the model's main runs, so any that stays shuts the face, and limits the growth by assumption. A lack of deposition by the precursor alone, or a window's upper end, is therefore no sign that it's stable. In the other limit, if its carbon can also become graphite with no barrier, which may be too easy, the precursor alone still stops up to 650 °C in rev-vdW-DF2. Other residues, or fragments that don't reach bare C, can still shut the face, so that is no sign of stability either. Near or below the simulated amounts of Cl* and O*, DFT's layers rebuild the face or react, so their saturation is unsure, and a real face may go on reacting.", "rev-vdW-DF2": 0.0, "r²SCAN+rVV10": 0.0, "optB88-vdW": 0.0, "RPBE": 0.0}], "agreement": {"margin": 25.0, "all methods but RPBE": {"on_each_member's_sign": {"agree": 0, "disagree": 0, "too_close_to_tell": 3}, "on_each_pair's_order": {"agree": 0, "disagree": 0, "too_close_to_tell": 3}}, "all methods": {"on_each_member's_sign": {"agree": 0, "disagree": 0, "too_close_to_tell": 3}, "on_each_pair's_order": {"agree": 0, "disagree": 0, "too_close_to_tell": 3}}, "r²SCAN+rVV10 against rev-vdW-DF2": {"on_each_member's_sign": {"agree": 0, "disagree": 0, "too_close_to_tell": 3}, "on_each_pair's_order": {"agree": 0, "disagree": 0, "too_close_to_tell": 3}, "mean_difference": 0.0, "mean_absolute_difference_as_percent_of_the_mean_size": null, "mean_absolute_difference_in_changes_between_members_as_percent_of_their_mean_size": null}, "optB88-vdW against rev-vdW-DF2": {"on_each_member's_sign": {"agree": 0, "disagree": 0, "too_close_to_tell": 3}, "on_each_pair's_order": {"agree": 0, "disagree": 0, "too_close_to_tell": 3}, "mean_difference": 0.0, "mean_absolute_difference_as_percent_of_the_mean_size": null, "mean_absolute_difference_in_changes_between_members_as_percent_of_their_mean_size": null}, "RPBE against rev-vdW-DF2": {"on_each_member's_sign": {"agree": 0, "disagree": 0, "too_close_to_tell": 3}, "on_each_pair's_order": {"agree": 0, "disagree": 0, "too_close_to_tell": 3}, "mean_difference": 0.0, "mean_absolute_difference_as_percent_of_the_mean_size": null, "mean_absolute_difference_in_changes_between_members_as_percent_of_their_mean_size": null}}}]}